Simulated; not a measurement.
{"title": "A molecule breaks one of a surface atom's bonds (the etchant: F₂; the proton's relay: none; the surface: amorphous Si₃N₄ with 4.3 F and 4.3 NH per nm²; the site: 2; the bond: to *N (a back bond); the atom's end groups: F₂; the atom's bonds to the solid: 2; the earlier steps: 1 × HF)", "sort": "a molecule breaks one of a surface atom's bonds", "series": [{"series": "A molecule breaks one of a surface atom's bonds (the proton's relay: none; the surface: amorphous Si₃N₄ with 4.3 F and 4.3 NH per nm²; the site: 2; the bond: to *N (a back bond); the atom's end groups: F₂; the atom's bonds to the solid: 2; the earlier steps: 1 × HF)", "what_changes": "the etchant", "here": "F₂"}, {"series": "A molecule breaks one of a surface atom's bonds (the etchant: F₂; the proton's relay: none; the atom's end groups: F₂; the atom's bonds to the solid: 2; the earlier steps: 1 × HF; the kind of bond: one to the solid)", "what_changes": "the surface and its site, and where an atom has unlike bonds the one that breaks", "here": "amorphous Si₃N₄ with 4.3 F and 4.3 NH per nm²; site 2; (*N)₂SiF₂; bond to *N (a back bond)"}, {"series": "A molecule breaks one of a surface atom's bonds (the etchant: F₂; the proton's relay: none; the surface: amorphous Si₃N₄ with 4.3 F and 4.3 NH per nm²; the site: 2; the atom's end groups at first: F; the kind of bond: one to the solid; the earlier steps' gas: HF)", "what_changes": "the number of earlier steps on that atom", "here": "1, (*N)₂SiF₂, bond to *N (a back bond)"}], "method": "The structures were to be converged with r²SCAN+rVV10 on a slab, in VASP 6.6.1, after any search for them with a learned potential.", "no_result": "The potential found no product of an earlier step that holds together. ", "run_times": ["search for the lowest product with the learned potential PET-MAD and D3(BJ), 2 runs (97 atoms): 354 to 442 s each on 16 vCPUs (AMD EPYC, Intel Xeon)."]}